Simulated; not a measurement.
{"series": "Diffusion of Ge in place of Si, with one Si vacancy, along grain boundaries of CoSi2 (fluorite)", "what_changes": "the boundary", "about": "These values are gathered from the members' own records, and the series may have further members that aren't given here. A pair of members is compared in the methods that have both. The methods disagree on it if two put it in opposite orders, each by more than any stated margin, and it's otherwise too close to tell if one is within that margin. Signs are counted likewise. A percentage is null where the mean size is within the margin. Agreement between methods doesn't show that they're right.", "quantities": [{"quantity": "migration barrier in the easiest direction, in eV", "methods_and_checks": ["r²SCAN forms and saddles in the DFT code, from a learned potential's search, with the other methods as single points on those structures, scaled to their own lattices. They're at 0 K, with one defect in a small periodic cell. Each migration barrier counts from the lowest state in its own cell, so a boundary that binds the mover can have a higher one than the crystal and still carry more. A migration barrier leaves out the cost of forming the defect. Antisites weren't sought beside a guest, while one of the host's own defects stands for any small group that was found with that atom less or more. Too few measurements could be compared to pass or fail our migration barriers in conducting compounds. The mean error of r²SCAN was 1.56 eV for 3 loosely measured activation energies of guests in films of TiN (205% of their size, with all of ours too high). Such measurements disagree widely, and a film may have open gaps between its grains. "], "members": [{"member": "Σ11 (113)[1-10] symmetric tilt boundary", "note": "At the boundary a lone Si vacancy's lowest form has antisites in r²SCAN. Those weren't sought systematically beside the guest, so the pair may be only metastable, and its values don't compare with that vacancy's.", "r²SCAN": 2.03, "PBEsol": 1.78, "RPBE": 1.78}, {"member": "Σ5 (310)[001] symmetric tilt boundary", "note": "At the boundary a lone Si vacancy's lowest form has antisites in r²SCAN. Those weren't sought systematically beside the guest, so the pair may be only metastable, and its values don't compare with that vacancy's.", "r²SCAN": 2.39, "PBEsol": 1.96, "RPBE": 1.95}], "agreement": {"margin": 0.05, "all methods": {"on_each_member's_sign": {"agree": 2, "disagree": 0}, "on_each_pair's_order": {"agree": 1, "disagree": 0}}, "PBEsol against r²SCAN": {"on_each_member's_sign": {"agree": 2, "disagree": 0}, "on_each_pair's_order": {"agree": 1, "disagree": 0}, "mean_difference": -0.34, "mean_absolute_difference_as_percent_of_the_mean_size": 15.4, "mean_absolute_difference_in_changes_between_members_as_percent_of_their_mean_size": 50.0}, "RPBE against r²SCAN": {"on_each_member's_sign": {"agree": 2, "disagree": 0}, "on_each_pair's_order": {"agree": 1, "disagree": 0}, "mean_difference": -0.345, "mean_absolute_difference_as_percent_of_the_mean_size": 15.6, "mean_absolute_difference_in_changes_between_members_as_percent_of_their_mean_size": 52.8}}}, {"quantity": "segregation energy of the lowest state, in eV (negative where it's bound)", "methods_and_checks": ["r²SCAN forms and saddles in the DFT code, from a learned potential's search, with the other methods as single points on those structures, scaled to their own lattices. They're at 0 K, with one defect in a small periodic cell. Each migration barrier counts from the lowest state in its own cell, so a boundary that binds the mover can have a higher one than the crystal and still carry more. A migration barrier leaves out the cost of forming the defect. Antisites weren't sought beside a guest, while one of the host's own defects stands for any small group that was found with that atom less or more. Too few measurements could be compared to pass or fail our migration barriers in conducting compounds. The mean error of r²SCAN was 1.56 eV for 3 loosely measured activation energies of guests in films of TiN (205% of their size, with all of ours too high). Such measurements disagree widely, and a film may have open gaps between its grains. The perfect crystal's energy, from which a segregation energy counts, is corrected to a cell of 324 sites, by r²SCAN's change there, in every method. "], "members": [{"member": "Σ11 (113)[1-10] symmetric tilt boundary", "note": "At the boundary a lone Si vacancy's lowest form has antisites in r²SCAN. Those weren't sought systematically beside the guest, so the pair may be only metastable, and its values don't compare with that vacancy's.", "r²SCAN": -1.88, "PBEsol": -1.9, "RPBE": -1.64}, {"member": "Σ5 (310)[001] symmetric tilt boundary", "note": "At the boundary a lone Si vacancy's lowest form has antisites in r²SCAN. Those weren't sought systematically beside the guest, so the pair may be only metastable, and its values don't compare with that vacancy's.", "r²SCAN": -1.93, "PBEsol": -1.77, "RPBE": -1.6}], "agreement": {"margin": 0.05, "all methods": {"on_each_member's_sign": {"agree": 2, "disagree": 0}, "on_each_pair's_order": {"agree": 0, "disagree": 0, "too_close_to_tell": 1}}, "PBEsol against r²SCAN": {"on_each_member's_sign": {"agree": 2, "disagree": 0}, "on_each_pair's_order": {"agree": 0, "disagree": 0, "too_close_to_tell": 1}, "mean_difference": 0.07, "mean_absolute_difference_as_percent_of_the_mean_size": 4.7, "mean_absolute_difference_in_changes_between_members_as_percent_of_their_mean_size": 360.0}, "RPBE against r²SCAN": {"on_each_member's_sign": {"agree": 2, "disagree": 0}, "on_each_pair's_order": {"agree": 0, "disagree": 0, "too_close_to_tell": 1}, "mean_difference": 0.285, "mean_absolute_difference_as_percent_of_the_mean_size": 15.0, "mean_absolute_difference_in_changes_between_members_as_percent_of_their_mean_size": 180.0}}}, {"quantity": "migration barrier in the easiest direction less the perfect crystal's, in eV", "methods_and_checks": ["r²SCAN forms and saddles in the DFT code, from a learned potential's search, with the other methods as single points on those structures, scaled to their own lattices. They're at 0 K, with one defect in a small periodic cell. Each migration barrier counts from the lowest state in its own cell, so a boundary that binds the mover can have a higher one than the crystal and still carry more. A migration barrier leaves out the cost of forming the defect. Antisites weren't sought beside a guest, while one of the host's own defects stands for any small group that was found with that atom less or more. Too few measurements could be compared to pass or fail our migration barriers in conducting compounds. The mean error of r²SCAN was 1.56 eV for 3 loosely measured activation energies of guests in films of TiN (205% of their size, with all of ours too high). Such measurements disagree widely, and a film may have open gaps between its grains. "], "members": [{"member": "Σ11 (113)[1-10] symmetric tilt boundary", "note": "At the boundary a lone Si vacancy's lowest form has antisites in r²SCAN. Those weren't sought systematically beside the guest, so the pair may be only metastable, and its values don't compare with that vacancy's.", "r²SCAN": 0.14, "PBEsol": 0.08, "RPBE": 0.17}, {"member": "Σ5 (310)[001] symmetric tilt boundary", "note": "At the boundary a lone Si vacancy's lowest form has antisites in r²SCAN. Those weren't sought systematically beside the guest, so the pair may be only metastable, and its values don't compare with that vacancy's.", "r²SCAN": 0.5, "PBEsol": 0.26, "RPBE": 0.33}], "agreement": {"margin": 0.05, "all methods": {"on_each_member's_sign": {"agree": 2, "disagree": 0}, "on_each_pair's_order": {"agree": 1, "disagree": 0}}, "PBEsol against r²SCAN": {"on_each_member's_sign": {"agree": 2, "disagree": 0}, "on_each_pair's_order": {"agree": 1, "disagree": 0}, "mean_difference": -0.15, "mean_absolute_difference_as_percent_of_the_mean_size": 46.9, "mean_absolute_difference_in_changes_between_members_as_percent_of_their_mean_size": 50.0}, "RPBE against r²SCAN": {"on_each_member's_sign": {"agree": 2, "disagree": 0}, "on_each_pair's_order": {"agree": 1, "disagree": 0}, "mean_difference": -0.07, "mean_absolute_difference_as_percent_of_the_mean_size": 31.2, "mean_absolute_difference_in_changes_between_members_as_percent_of_their_mean_size": 55.6}}}, {"quantity": "activation energy of that mover's dilute flux in the easiest direction less the perfect crystal's, in eV (with the segregation energy counted)", "methods_and_checks": ["r²SCAN forms and saddles in the DFT code, from a learned potential's search, with the other methods as single points on those structures, scaled to their own lattices. They're at 0 K, with one defect in a small periodic cell. Each migration barrier counts from the lowest state in its own cell, so a boundary that binds the mover can have a higher one than the crystal and still carry more. A migration barrier leaves out the cost of forming the defect. Antisites weren't sought beside a guest, while one of the host's own defects stands for any small group that was found with that atom less or more. Too few measurements could be compared to pass or fail our migration barriers in conducting compounds. The mean error of r²SCAN was 1.56 eV for 3 loosely measured activation energies of guests in films of TiN (205% of their size, with all of ours too high). Such measurements disagree widely, and a film may have open gaps between its grains. The perfect crystal's energy, from which a segregation energy counts, is corrected to a cell of 324 sites, by r²SCAN's change there, in every method. "], "members": [{"member": "Σ11 (113)[1-10] symmetric tilt boundary", "note": "At the boundary a lone Si vacancy's lowest form has antisites in r²SCAN. Those weren't sought systematically beside the guest, so the pair may be only metastable, and its values don't compare with that vacancy's.", "r²SCAN": -1.75, "PBEsol": -1.83, "RPBE": -1.47}, {"member": "Σ5 (310)[001] symmetric tilt boundary", "note": "At the boundary a lone Si vacancy's lowest form has antisites in r²SCAN. Those weren't sought systematically beside the guest, so the pair may be only metastable, and its values don't compare with that vacancy's.", "r²SCAN": -1.43, "PBEsol": -1.52, "RPBE": -1.26}], "agreement": {"margin": 0.05, "all methods": {"on_each_member's_sign": {"agree": 2, "disagree": 0}, "on_each_pair's_order": {"agree": 1, "disagree": 0}}, "PBEsol against r²SCAN": {"on_each_member's_sign": {"agree": 2, "disagree": 0}, "on_each_pair's_order": {"agree": 1, "disagree": 0}, "mean_difference": -0.085, "mean_absolute_difference_as_percent_of_the_mean_size": 5.3, "mean_absolute_difference_in_changes_between_members_as_percent_of_their_mean_size": 3.1}, "RPBE against r²SCAN": {"on_each_member's_sign": {"agree": 2, "disagree": 0}, "on_each_pair's_order": {"agree": 1, "disagree": 0}, "mean_difference": 0.225, "mean_absolute_difference_as_percent_of_the_mean_size": 14.2, "mean_absolute_difference_in_changes_between_members_as_percent_of_their_mean_size": 34.4}}}]}